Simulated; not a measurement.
{"property": "segregation of a dopant, solute or vacancy to a planar fault", "host": "W", "host_structure": "bcc", "fault": "top of the slip by 1/2[1 1 -1] on (1 1 2)", "guest": "Ti on a site of W", "series": ["Guests on sites of W at the top of the slip by 1/2[1 1 -1] on (1 1 2) in bcc W"], "definition": "A segregation energy is that of the cell with the guest at a site, less that with it at the reference, 11.1 Å from the fault's middle. A negative one means that the fault binds the guest. The crystal has slipped by 0.43 of the vector, where its energy is highest, so a negative one lowers the barrier to slip.", "method": "r²SCAN, with plane waves and PAW, in a fixed periodic cell of 102 sites, in which the faults lie 22 Å apart and the guest 9.0 Å from its images. The learned potential PET-MAD, which knows no charge, relaxed 15 starts, with the guest or its neighbours pushed off each site. r²SCAN relaxed every atom, from each ideal site, keeping each start's symmetry, with each atomic plane's centre held sideways. The plane waves faded out smoothly about a cutoff of 360 eV, with Gaussian smearing of 0.2 eV, and energies are taken to zero width. It was relaxed on 4×4×1 k-points, and its energy is on 7×7×2. The DFT code's search for lower electronic states ran on each final structure, on the coarser mesh, and included magnetic ones. PBEsol and RPBE repeated the main sites as single points on r²SCAN's structures, at 330 and 330 eV. The structures were scaled by 0.995 for PBEsol and 1.009 for RPBE, which brings the pure host to that functional's own volume. There is no spin–orbit coupling, and no vibration or temperature. Neighbours are listed out to 3.35 Å, or to 1.22 times the nearest one's distance if that is more.", "known_errors": "These segregation energies haven't been checked against measurements. Wider or longer cells, or denser k-meshes, moved the energies of ten substitutional solutes in nonmagnetic elemental metals by 0.005 eV (5%) on average, and at most by 0.02. Larger cells weren't tried in compounds. A search with three times the starts and no symmetry changed one of 13 cases drawn at random, none of them an interstitial, by over 0.01 eV. That was Ni in TiN, by 0.06, which can leave its site in several directions. A metal's expansion is an estimate, corrected by the finer mesh's stress and a guessed stiffness, and can differ by 0.05 Å from its relaxed structure's.", "segregation_energy_on_the_site_nearest_the_fault's_middle_eV": {"r2SCAN": 0.05, "PBEsol": 0.122, "RPBE": 0.087}, "agreement": "The methods agree on the sign. They span 0.072, or 83% of their mean size.", "sites": [{"height_ang": -0.75, "segregation_energy_eV": {"r2SCAN": 0.05, "PBEsol": 0.122, "RPBE": 0.087}, "r2SCAN": {"without_the_guest": {"neighbours_ang": "2 W at 2.713, 5 W at 2.743, 1 W at 2.869, 3 W at 3.168", "bader_charge_e": -0.03}, "neighbours_ang": "2 W at 2.727, 1 W at 2.747, 2 W at 2.762, 1 W at 2.792, 1 W at 2.839, 1 W at 2.850, 2 W at 3.149, 1 W at 3.182", "move_off_the_site_ang": 0.03, "bader_charge_e": 1.23, "segregation_on_the_coarser_mesh_eV": 0.03}}, {"height_ang": -2.04, "segregation_energy_eV": {"r2SCAN": 0.121, "PBEsol": 0.167, "RPBE": 0.142}, "r2SCAN": {"without_the_guest": {"neighbours_ang": "1 W at 2.736, 4 W at 2.743, 2 W at 2.747, 1 W at 2.869, 1 W at 3.162, 4 W at 3.169", "bader_charge_e": 0.03}, "neighbours_ang": "1 W at 2.752, 2 W at 2.758, 3 W at 2.766, 1 W at 2.771, 1 W at 2.852, 2 W at 3.141, 1 W at 3.156, 2 W at 3.175", "move_off_the_site_ang": 0.02, "bader_charge_e": 1.27, "segregation_on_the_coarser_mesh_eV": 0.097}}, {"height_ang": -3.34, "segregation_energy_eV": {"r2SCAN": 0.143}, "r2SCAN": {"without_the_guest": {"neighbours_ang": "1 W at 2.732, 2 W at 2.738, 5 W at 2.745, 1 W at 3.158, 2 W at 3.163, 3 W at 3.170", "bader_charge_e": 0.01}, "neighbours_ang": "1 W at 2.741, 4 W at 2.751, 3 W at 2.756, 1 W at 3.150, 3 W at 3.155, 2 W at 3.167", "move_off_the_site_ang": 0.01, "bader_charge_e": 1.27, "segregation_on_the_coarser_mesh_eV": 0.116}}, {"height_ang": -9.8, "segregation_energy_eV": {"r2SCAN": -0.009}, "r2SCAN": {"without_the_guest": {"neighbours_ang": "8 W at 2.744, 6 W at 3.169", "bader_charge_e": 0.0}, "neighbours_ang": "4 W at 2.752, 4 W at 2.755, 6 W at 3.161", "move_off_the_site_ang": 0.0, "bader_charge_e": 1.28, "segregation_on_the_coarser_mesh_eV": -0.016}}, {"height_ang": -11.09, "role": "the reference", "stands_at_eV": 0.0, "r2SCAN": {"without_the_guest": {"neighbours_ang": "8 W at 2.744, 6 W at 3.169", "bader_charge_e": 0.0}, "neighbours_ang": "6 W at 2.752, 2 W at 2.755, 6 W at 3.162", "move_off_the_site_ang": 0.0, "bader_charge_e": 1.28}}], "relaxation_volume_at_the_reference_from_the_cell's_pressure_r2SCAN_ang3": -0.5, "clean_fault_r2SCAN": {"energy_mJ_per_m2": 2019, "expansion_along_the_normal_ang": 0.19, "volume_for_each_site_ang3": 16.05}, "perfect_crystal_r2SCAN": {"space_group": "Im-3m (229)", "unstrained_cell_to_which_the_indices_refer": {"a_ang": 3.169, "b_ang": 3.169, "c_ang": 3.169, "alpha": 90.0, "beta": 90.0, "gamma": 90.0}, "bulk_modulus_at_fixed_shape_and_sites_GPa": 319}, "structures_r2SCAN": {"about": "The atoms are those nearest the guest, in Å from it, with z along the fault's normal.", "cell_ang": [[0.0, -8.963, 0.0], [8.233, 4.482, 0.0], [0.65, -2.241, 22.181]], "at_a_height_of_-0.75_ang": ["Ti 0.000 0.000 0.000", "W -0.293 2.266 1.489", "W -0.292 -2.266 1.488", "W 0.895 0.000 -2.598", "W -0.935 2.249 -1.303", "W -0.936 -2.248 -1.304", "W 2.792 0.001 -0.023", "W -2.839 0.001 -0.021", "W 0.622 0.000 2.781", "W 1.805 -2.227 -1.302", "W 1.806 2.227 -1.303", "W -1.847 0.000 -2.591", "W -2.109 0.000 2.774", "W 2.449 -2.238 1.489", "W 2.449 2.240 1.488", "W -3.013 -2.242 1.487", "W -3.015 2.243 1.487", "W 3.369 0.000 2.774", "W -0.015 -4.482 -0.035", "W 3.645 0.000 -2.612", "W -0.022 -2.241 -3.885", "W -0.022 2.242 -3.885", "W -3.677 -2.235 -1.312", "W -3.676 2.236 -1.311", "W -1.201 2.244 4.082", "W -1.202 -2.243 4.082", "W 1.545 -2.242 4.079", "W 1.545 2.242 4.080"], "at_the_reference": ["Ti 0.000 0.000 0.000", "W 0.913 0.000 -2.594", "W -0.913 0.000 2.594", "W 2.752 0.000 0.001", "W -2.752 0.000 -0.001", "W 0.917 2.250 1.297", "W -0.917 -2.250 -1.297", "W 0.917 -2.251 1.297", "W -0.917 2.251 -1.297", "W 1.827 0.000 2.580", "W -1.827 0.000 -2.580", "W 1.828 -2.234 -1.290", "W -1.828 2.234 1.290", "W 1.828 2.234 -1.289", "W -1.828 -2.234 1.289", "W 3.656 -2.241 1.296", "W -3.656 2.241 -1.296", "W 3.656 2.241 1.296", "W -3.656 -2.241 -1.296", "W -3.659 0.000 2.586", "W 3.659 0.000 -2.586", "W -0.001 -2.244 -3.880", "W 0.001 2.244 3.880", "W 0.000 2.244 -3.880", "W 0.000 4.482 0.000", "W 0.000 -2.244 3.880"]}, "run_times": ["r²SCAN relaxation of the perfect crystal, in the DFT code (1 atoms): 11 s on 8 vCPUs (AMD EPYC).", "r²SCAN single points of the perfect crystal, in the DFT code (17 atoms): 306 s on 8 vCPUs (AMD EPYC).", "r²SCAN relaxations and single points along a slip, in the DFT code, 2 runs (17 atoms): 165 to 1,400 s each on 16 vCPUs (AMD EPYC).", "a search of a guest's sites and forms on the learned potential PET-MAD (102 atoms): 29 s on 16 vCPUs (Intel Xeon).", "r²SCAN runs of the wide cell without a guest, in the DFT code, 2 runs (102 atoms): 240 to 457 s each on 16 vCPUs (AMD EPYC, Intel Xeon).", "r²SCAN relaxation and single point of a guest at one site, in the DFT code, 5 runs (102 atoms): 1,155 to 2,269 s each on 16 vCPUs (AMD EPYC, Intel Xeon, Intel Xeon 6975P-C).", "PBEsol search for the perfect crystal's volume, in the DFT code (1 atoms): 5 s on 8 vCPUs (AMD EPYC).", "PBEsol single points on r²SCAN's structures, in the DFT code, 3 runs (102 atoms): 668 to 1,104 s each on 16 vCPUs (AMD EPYC 9755, Intel Xeon).", "RPBE search for the perfect crystal's volume, in the DFT code (1 atoms): 5 s on 8 vCPUs (AMD EPYC).", "RPBE single points on r²SCAN's structures, in the DFT code, 3 runs (102 atoms): 733 to 766 s each on 16 vCPUs (AMD EPYC 9755)."]}